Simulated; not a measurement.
{"property": "nucleation of a metal on a surface: a small cluster, flat against heaped", "metal": "Pd", "atoms": 2, "substrate": "Cu(111)", "series": ["Pd clusters on Cu(111), by the number of atoms", "Clusters of 2 atoms on Cu(111), by the metal", "Clusters of 2 Pd atoms, by the substrate"], "slab": "The slab was cut from the bulk crystal, and its lowest 32 atoms are held. Its cell has 64 atoms.", "method": "Plane-wave PAW DFT, with a dipole correction, a 3×3 k-mesh and 0.15 eV of Gaussian smearing, from which the energies are extrapolated to none. r²SCAN+rVV10 (cutoff 450 eV) chose the structures. RPBE (420 eV) and PBEsol (420 eV) relaxed those again wherever they give a value, with no wider search. Each of these has its own lattice constant. In the DFT code each final energy had a search for lower electronic states with collinear spins, which doesn't try every magnetic order. There is no spin–orbit, zero-point or thermal term, and no vibrations were calculated. The free atom is in each method's lowest state, which needn't be the real atom's.", "search": "The learned potentials PET-MAD-S v1.6.0 and PET-OMat-S v1.0.0 (with D3) relaxed 200 random, grown and altered starts, and any that split or came within 4.3 Å of its periodic image was dropped. r²SCAN+rVV10 at 450 eV on a 2×2 k-mesh shifted off Γ began to relax 7 of their low structures, and went on with 4, of which 2 had the full settings. A potential also chose some of the relaxations' steps, but every structure here ends on DFT's own forces (at most 0.06 eV/Å, or 0.08 in the other relaxed methods).", "definitions": "A cluster is heaped if an atom sits on top of others, or stands over 1.2 Å above one and clearly further from the slab, so an upright one counts. Any other is called flat, and can be tilted, puckered or even three-dimensional. Either may be a saddle. One under which a bond of the slab has parted counts apart, as reacted. Reactions, alloying and defects weren't searched for. But for their difference, the energies are of the lower of flat and heaped, and a positive binding is a gain.", "known_errors": "This method missed our own marks against measurements. In r²SCAN+rVV10, dimers' binding on metals had a median error of 47% (0.09 eV; always guessing the measured median gives 34%), too strong in 6 of 14, with the right sign in 10 of 11 changes over 0.1 eV. Lone atoms' binding, nearly all on metals, had a median error of 26% (0.53 eV; always guessing the measured median gives 15%), too strong in 21 of 26, with the right sign in 48 of 62 changes over 0.1 eV. Whether the flat cluster of six is the lower gave the observed wetting in 50 of 59 pairs, and wrongly said 'wets' in 9 and 'does not wet' in 0, while guessing that metals alone are wetted gets 50. No nitride, silica or passivated face was among these. A search of twice the effort from another seed, on 25 random pairs of this sort, ended over 0.1 eV lower for 8 of 129 structures and as much higher for 1 (by at most 1.2 eV, or 11% of that one's binding against free atoms). It found 6 forms that the first hadn't, and missed 3. With a denser mesh (and a metal one layer thicker) or a wider sheet, the binding per atom of 12 clusters of four against free atoms moved by at most 0.09 eV (2%). Heaped less flat moved by at most 0.11 eV (10% of its mean size), but for one case whose new search missed the lowest heap, by 2.0 eV.", "doubts": ["Bulk Pd is magnetic in r²SCAN+rVV10 and RPBE, which the real metal isn't."], "energies_eV": {"binding per atom, against lone adatoms": {"r²SCAN+rVV10": 0.18, "RPBE": 0.13, "PBEsol": 0.2}, "binding of the last atom, against a lone adatom": {"r²SCAN+rVV10": 0.37, "RPBE": 0.26, "PBEsol": 0.39}, "energy per atom over the bulk metal": {"r²SCAN+rVV10": 0.71, "RPBE": 0.44, "PBEsol": 0.78}, "binding per atom, against free atoms": {"r²SCAN+rVV10": 3.73, "RPBE": 2.65, "PBEsol": 3.67}}, "agreement_on_the_sign": {"binding per atom, against lone adatoms": "all 3 methods agree"}, "forms_not_found": {"heaped": "The potentials' search gave no heaped structure, so DFT tried none."}, "structures_in_r²SCAN+rVV10": {"surface_cell_ang": [[10.07, 0.0], [5.04, 8.72]], "flat": {"shape": "a line", "raised_atoms": 0, "distances_between_neighbours_ang": [2.69], "each_atom's_nearest_in_the_slab_ang": ["Cu 2.45, Cu 2.47, Cu 2.47", "Cu 2.46, Cu 2.47, Cu 2.47"], "heights_over_the_clean_slab's_highest_atom_but_H_ang": [1.92, 1.94], "largest_move_of_a_slab_atom_but_H_ang": 0.13, "bader_charge_e": -0.38, "atoms'_Hirshfeld_moments_muB": [0.0, 0.0], "moment_of_the_cell_muB": 0.0, "work_function_eV": 4.59, "binding_within_the_cluster_lifted_off_and_frozen_eV": 1.37, "binding_of_that_frozen_cluster_to_the_slab_eV": 6.09, "distance_to_its_periodic_image_ang": 7.9, "atoms_from_its_middle_ang": ["Pd -1.16 0.67 -0.01", "Pd 1.16 -0.67 0.01"], "nearest_slab_atoms_ang": ["Cu 0.01 -0.01 -2.05", "Cu -2.55 -0.02 -1.92", "Cu -1.25 2.23 -1.92", "Cu 1.27 -2.22 -1.92", "Cu 2.56 0.01 -1.91", "Cu -1.24 -2.16 -1.84", "Cu 1.25 2.16 -1.84"]}}, "lone_adatom": {"binding_against_the_free_atom_eV": {"r²SCAN+rVV10": 3.55, "RPBE": 2.52, "PBEsol": 3.47}, "in_r²SCAN+rVV10": {"each_atom's_nearest_in_the_slab_ang": ["Cu 2.43, Cu 2.43, Cu 2.43"], "heights_over_the_clean_slab's_highest_atom_but_H_ang": [1.89], "largest_move_of_a_slab_atom_but_H_ang": 0.07, "bader_charge_e": -0.2, "atoms'_Hirshfeld_moments_muB": [0.0], "moment_of_the_cell_muB": 0.0, "work_function_eV": 4.66}}, "free_atom's_unpaired_electrons": {"r²SCAN+rVV10": 0.0, "RPBE": 0.0, "PBEsol": 0.0}, "bulk_metal_cohesive_energy_eV": {"r²SCAN+rVV10": 4.44, "RPBE": 3.09, "PBEsol": 4.44}, "clean_slab_in_r²SCAN+rVV10": {"work_function_eV": 4.93}, "run_times": ["search for a cluster's structures on the learned potential PET-MAD-S v1.6.0, 2 runs (65 to 66 atoms): 175 to 237 s each on 8 vCPUs (AMD EPYC).", "search for a cluster's structures on the learned potential PET-OMat-S v1.0.0, 2 runs (65 to 66 atoms): 117 to 213 s each on 8 vCPUs (AMD EPYC).", "r²SCAN+rVV10 points of a first look at a cluster (first steps chosen on PET-MAD-S v1.6.0, corrected to them), in the DFT code, 7 runs (65 to 66 atoms): 62 to 160 s each on 8 vCPUs (AMD EPYC, AMD EPYC 9755, Intel Xeon).", "r²SCAN+rVV10 points of a first look at a cluster (first steps chosen on PET-OMat-S v1.0.0, corrected to them), in the DFT code, 7 runs (65 to 66 atoms): 62 to 154 s each on 8 vCPUs (AMD EPYC, AMD EPYC 9755, Intel Xeon).", "r²SCAN+rVV10 points that relax a cluster (first steps chosen on PET-OMat-S v1.0.0, corrected to them), in the DFT code, 3 runs (65 to 66 atoms): 105 to 292 s each on 8 vCPUs (AMD EPYC, AMD EPYC 9755).", "r²SCAN+rVV10 points that relax a cluster (first steps chosen on PET-MAD-S v1.6.0, corrected to them), in the DFT code (66 atoms): 288 s on 8 vCPUs (Intel Xeon).", "r²SCAN+rVV10 points that relax a cluster, with the search for lower states (first steps chosen on PET-MAD-S v1.6.0, corrected to them), in the DFT code, 3 runs (65 to 66 atoms): 335 to 680 s each on 16 vCPUs (AMD EPYC, Intel Xeon 6975P-C).", "RPBE points that relax a cluster, with the search for lower states (first steps chosen on PET-MAD-S v1.6.0, corrected to them), in the DFT code, 2 runs (65 to 66 atoms): 287 to 400 s each on 16 vCPUs (AMD EPYC).", "PBEsol points that relax a cluster, with the search for lower states (first steps chosen on PET-MAD-S v1.6.0, corrected to them), in the DFT code, 2 runs (65 to 66 atoms): 204 to 226 s each on 16 vCPUs (AMD EPYC).", "r²SCAN+rVV10 single points of a cluster lifted off its slab, with the search for lower states, in the DFT code (2 atoms): 58 s on 8 vCPUs (AMD EPYC 9755).", "r²SCAN+rVV10 relaxation of a bulk metal in the DFT code, 2 runs (1 atoms): 8 to 9 s each on 8 vCPUs (AMD EPYC).", "r²SCAN+rVV10 relaxation of a clean slab (64 atoms): 299 s on 16 vCPUs (AMD EPYC).", "test of whether clusters break a slab's bonds, on the learned potential PET-MAD-S v1.6.0 (68 atoms): 100 s on 4 vCPUs (AMD EPYC).", "test of whether clusters break a slab's bonds, on the learned potential PET-OMat-S v1.0.0 (68 atoms): 64 s on 4 vCPUs (AMD EPYC).", "r²SCAN+rVV10 points that relax a cluster, with the search for lower states (first steps chosen on PET-OMat-S v1.0.0, corrected to them), in the DFT code (65 atoms): 829 s on 16 vCPUs (Intel Xeon).", "RPBE relaxation of a bulk metal in the DFT code, 2 runs (1 atoms): 6 to 12 s each on 8 vCPUs (AMD EPYC).", "RPBE relaxation of a clean slab, 2 runs (64 atoms): 15 to 170 s each on 16 vCPUs (AMD EPYC).", "PBEsol relaxation of a bulk metal in the DFT code, 2 runs (1 atoms): 7 s each on 8 vCPUs (AMD EPYC).", "PBEsol relaxation of a clean slab, 2 runs (64 atoms): 14 to 159 s each on 16 vCPUs (AMD EPYC).", "r²SCAN+rVV10 single point of a clean slab, with the search for lower states, in the DFT code (64 atoms): 285 s on 16 vCPUs (AMD EPYC).", "r²SCAN+rVV10 states of a free atom in the DFT code (1 atoms): 108 s on 8 vCPUs (AMD EPYC).", "RPBE single point of a clean slab, with the search for lower states, in the DFT code (64 atoms): 152 s on 16 vCPUs (AMD EPYC).", "RPBE states of a free atom in the DFT code (1 atoms): 18 s on 8 vCPUs (AMD EPYC).", "PBEsol single point of a clean slab, with the search for lower states, in the DFT code (64 atoms): 147 s on 16 vCPUs (AMD EPYC).", "PBEsol states of a free atom in the DFT code (1 atoms): 14 s on 8 vCPUs (AMD EPYC)."]}